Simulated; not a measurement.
{"subject": "a clean grain boundary", "material": "NiAl (CsCl type)", "boundary": "Σ27 (115)[1-10] symmetric tilt boundary", "method": "Plane-wave PAW DFT in our DFT code, at 0 K, without vibrations or spin–orbit coupling. The cell is a periodic bicrystal of 88 atoms, with two equivalent boundaries about 12 Å apart. r²SCAN relaxed its atoms (to 0.01 eV/Å, from a shaken start in place of the program's test for saddles) and its third vector, with the other two held at r²SCAN's bulk lattice. The boundary's energy is the bicrystal's excess over the perfect crystal, on the same k-points in the plane. The work of separation is the energy to part one boundary into two faces in the same repeat, so it has no plastic work and no larger reconstruction. The faces are as the cut leaves them, and may keep part of the boundary. r²SCAN relaxed the faces on a coarser mesh, and their energy is on the bicrystal's. The values in PBEsol and RPBE are single points on r²SCAN's structures, scaled evenly to each method's own bulk volume. The bicrystal's mesh has 72 k-points, a Gaussian smearing of 0.15 eV is extrapolated to none, and the smooth cutoff's middle is 480 eV in r²SCAN, 450 eV in PBEsol and 450 eV in RPBE. The search for lower electronic states was on for these energies.", "search": "Potentials only proposed the structures. 490 trials, many with annealing, varied the grains' slide and the boundary's number of atoms, in repeats of up to 2 coincidence cells, at the crystal's own composition. Most ran on the learned potential NEP89, and the learned potential PET-MAD ranked the best. The first two searches, which were independent, ended on the same energy. r²SCAN relaxed 5 candidates, and this is the lowest that ended soundly, or the simplest within 0.003 J/m² plus 0.7% of it. The cut is the weakest that the potential found among 79 flat and wavy ones, with the two weakest compared in r²SCAN.", "lab_check": "Our energies of conducting compounds' boundaries have no lab check, as we found no usable measurement.", "our_tests": "These are of samples from all our crystals. Of 62 boundaries searched again, about three times as long and from other seeds, 4 fell by 3 to 5% in energy and no other by over 1%. In 30, grains 1.7 times as thick changed the energy by 1.3% on average (at most 6.5%), and the excess volume by 0.03 Å (10% of its mean). Relaxing 13 again, with no symmetry and the program's own tolerances and test for saddles, left 12 within 0.5%, while one grain of the other transformed. On six, VASP's r²SCAN was within 3% of our DFT code's in the work of separation, and in the energy within 4%, or 0.003 J/m² for a twin of 0.02.", "doubts": ["Its work of separation is an upper bound, as a larger repeat or a further search may find a weaker cut."], "geometry": {"relation": "The upper grain is the lower one turned by 180° about the boundary's normal.", "disorientation_deg": 31.6, "lower_grain's_directions": {"x": "[1-10]", "y": "[55-2]"}, "r²SCAN_lattice_constants_A": [2.864, 2.864, 2.864], "in_series": ["symmetric tilt about [1-10], at 31.6° (the tilt angle, which is 0° on (001))"]}, "boundary_energy_J_m2": {"r²SCAN": 1.198, "PBEsol": 1.112, "RPBE": 0.979}, "work_of_separation_J_m2": {"r²SCAN": 3.77, "PBEsol": 3.91, "RPBE": 3.08}, "agreement": "The methods agree on the sign of the boundary's energy, and span 18% of r²SCAN's value. The methods agree on the sign of the work of separation, and span 22% of r²SCAN's value.", "r²SCAN_form": {"about": "A bond joins unlike atoms within 3.1 Å, so any between like atoms go uncounted. An atom is disturbed if its nearest shells, of twelve or more atoms, lie, as a root mean square, over a tenth of the shortest bond from their places in either grain. A hole's radius is the distance from its middle to the nearest nucleus. Counts are for one boundary.", "excess_volume_A3_per_A2": 0.34, "repeat_in_coincidence_cells": 1, "repeat's_area_A2": 42.6, "the_boundary's_plane_is": "no mirror or glide plane", "disturbed_atoms_per_nm2": 49.3, "net_bonds_missing_per_nm2": 16.4, "bonds_cut_in_separation_per_nm2": 42.2, "shortest_distances_A": {"bicrystal": {"Al–Al": 2.59, "Al–Ni": 2.29, "Ni–Ni": 2.44}, "bulk": {"Al–Al": 2.86, "Al–Ni": 2.48, "Ni–Ni": 2.86}}, "roomiest_hole's_radius_A": {"bicrystal": 2.03, "bulk": 1.6}}, "r²SCAN_sites": {"about": "The 12 most disturbed of the boundary's unlike sites, and then the bulk's.", "columns": ["element", "height_over_the_boundary_A", "in_each_repeat", "bonds", "shortest_bond_A", "mean_bond_A", "voronoi_volume_A3"], "rows": [["Al", -0.33, 1, 7, 2.41, 2.46, 12.3], ["Ni", 0.76, 1, 7, 2.35, 2.51, 12.3], ["Ni", -0.47, 1, 7, 2.29, 2.4, 11.1], ["Ni", -1.73, 1, 7, 2.31, 2.41, 11.1], ["Al", -0.88, 1, 6, 2.32, 2.53, 14.3], ["Al", -0.53, 1, 7, 2.4, 2.48, 12.7], ["Ni", 1.65, 1, 6, 2.39, 2.47, 12.2], ["Ni", 0.55, 1, 7, 2.31, 2.51, 11.9], ["Al", 0.81, 1, 7, 2.43, 2.48, 12.7], ["Al", -1.78, 1, 7, 2.42, 2.45, 12.1], ["Al", -2.04, 1, 9, 2.38, 2.65, 13.5], ["Ni", -0.13, 1, 8, 2.52, 2.63, 13.3], ["Ni", "bulk", null, 8, 2.48, 2.48, 11.7], ["Al", "bulk", null, 8, 2.48, 2.48, 11.7]]}, "r²SCAN_other_forms": [{"repeat_in_coincidence_cells": 2, "boundary_energy_J_m2": 1.302, "excess_volume_A3_per_A2": 0.34}, {"repeat_in_coincidence_cells": 2, "boundary_energy_J_m2": 1.308, "excess_volume_A3_per_A2": 0.39}], "r²SCAN_structure": {"about": "The relaxed bicrystal, in Cartesian Å. One boundary lies at z = 12.46, and the other at about 0.", "cell": [[4.05, 0.0, 0.0], [-2.025, 10.522, 0.0], [0.0, 0.0, 24.92]], "atoms": ["Ni 3.04 2.02 0.55", "Ni 1.01 5.17 0.76", "Al -1.01 8.59 0.81", "Al 1.01 10.44 1.50", "Ni -1.01 6.30 1.65", "Al 1.01 1.82 1.97", "Ni 1.01 8.04 2.04", "Al 3.04 3.90 2.18", "Ni -1.01 10.02 2.85", "Al 1.01 5.79 3.03", "Ni 3.04 1.59 3.27", "Al -1.01 7.73 3.57", "Ni 1.01 3.46 3.81", "Al 1.01 9.66 4.14", "Ni -1.01 5.34 4.35", "Al 1.01 1.12 4.69", "Ni 1.01 7.32 4.94", "Al 3.04 3.05 5.21", "Ni -1.01 9.29 5.54", "Al 1.01 4.97 5.75", "Ni 3.04 0.74 6.06", "Al -1.01 6.93 6.30", "Ni 1.01 2.65 6.65", "Al 1.01 8.89 6.86", "Ni 3.04 4.58 7.12", "Al 1.01 0.34 7.47", "Ni 1.01 6.52 7.66", "Al 3.04 2.28 8.01", "Ni -1.01 8.54 8.25", "Al 1.01 4.20 8.55", "Ni 1.01 10.44 8.79", "Al -1.01 6.11 8.99", "Ni 1.01 1.91 9.43", "Al 1.01 8.13 9.54", "Ni 3.04 3.87 9.95", "Al -1.01 9.99 10.42", "Ni 1.01 5.74 10.47", "Al 3.04 1.46 10.68", "Ni -1.01 7.63 10.73", "Al 1.01 3.54 11.58", "Al -1.01 5.50 11.93", "Ni 1.01 1.26 11.99", "Al 1.01 7.50 12.13", "Ni 1.01 10.08 12.33", "Ni -1.01 8.50 13.01", "Ni 1.01 5.36 13.22", "Al 3.04 1.93 13.27", "Al 1.01 0.09 13.96", "Ni 3.04 4.22 14.11", "Al 1.01 8.70 14.43", "Ni 1.01 2.48 14.50", "Al -1.01 6.62 14.64", "Ni 3.04 0.50 15.31", "Al 1.01 4.73 15.49", "Ni -1.01 8.93 15.73", "Al 3.04 2.80 16.03", "Ni 1.01 7.06 16.27", "Al 1.01 0.86 16.60", "Ni 3.04 5.19 16.81", "Al 1.01 9.40 17.15", "Ni 1.01 3.20 17.40", "Al -1.01 7.47 17.67", "Ni 3.04 1.23 18.00", "Al 1.01 5.55 18.21", "Ni -1.01 9.79 18.52", "Al 3.04 3.59 18.76", "Ni 1.01 7.88 19.11", "Al 1.01 1.63 19.32", "Ni -1.01 5.94 19.58", "Al 1.01 10.18 19.93", "Ni 1.01 4.00 20.12", "Al -1.01 8.24 20.47", "Ni 3.04 1.98 20.71", "Al 1.01 6.32 21.01", "Ni 1.01 0.08 21.25", "Al 3.04 4.42 21.45", "Ni 1.01 8.62 21.89", "Al 1.01 2.39 22.00", "Ni -1.01 6.65 22.41", "Al 3.04 0.54 22.88", "Ni 1.01 4.79 22.93", "Al -1.01 9.06 23.14", "Ni 3.04 2.90 23.19", "Al 1.01 6.98 24.04", "Al 3.04 5.02 24.39", "Ni 1.01 9.27 24.45", "Al 1.01 3.02 24.59", "Ni 1.01 0.44 24.79"]}, "run_times": ["search for the boundary's low forms, on the learned potential NEP89 (in LAMMPS) and the learned potential PET-MAD, 2 runs: 348 to 792 s each on 16 vCPUs (AMD EPYC).", "r²SCAN relaxation of the bulk, in our DFT code (2 atoms): 13 s on 16 vCPUs (AMD EPYC).", "r²SCAN relaxation of one form of the boundary, with single points of it and of the perfect crystal, in our DFT code, 3 runs (84 to 88 atoms): 296 to 418 s each on 16 vCPUs (AMD EPYC, Intel Xeon).", "r²SCAN relaxation of one form of the boundary, with single points of it and of the perfect crystal, in our DFT code, 2 runs (172 to 180 atoms): 257 to 377 s each on 32 vCPUs (AMD EPYC, Intel Xeon).", "r²SCAN single points of the bicrystal and the perfect crystal, in our DFT code (88 atoms): 1,165 s on 16 vCPUs (AMD EPYC).", "search for the weakest cut, on the learned potential PET-MAD (88 atoms): 59 s on 16 vCPUs (AMD EPYC).", "r²SCAN relaxation and single point of the cleaved cell, in our DFT code, 2 runs (88 atoms): 643 to 1,027 s each on 32 vCPUs (AMD EPYC, Intel Xeon).", "PBEsol relaxation of the bulk, in our DFT code (2 atoms): 12 s on 16 vCPUs (AMD EPYC).", "PBEsol single points of the bicrystal and the perfect crystal, in our DFT code (88 atoms): 425 s on 16 vCPUs (AMD EPYC).", "PBEsol single point of the cleaved cell, in our DFT code (88 atoms): 197 s on 32 vCPUs (Intel Xeon).", "RPBE relaxation of the bulk, in our DFT code (2 atoms): 17 s on 16 vCPUs (AMD EPYC).", "RPBE single points of the bicrystal and the perfect crystal, in our DFT code (88 atoms): 562 s on 16 vCPUs (AMD EPYC).", "RPBE single point of the cleaved cell, in our DFT code (88 atoms): 258 s on 32 vCPUs (AMD EPYC).", "r²SCAN single points of the bicrystal and the perfect crystal, in our DFT code, 2 runs (172 to 180 atoms): 639 to 1,056 s each on 32 vCPUs (AMD EPYC, Intel Xeon)."]}